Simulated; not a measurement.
{"material": "P6₃/mmc Tc(10-10) on F-43m ZnTe(110)", "family": "metals on semiconductors and insulators", "design": {"substrate": "ZnTe", "film": "Tc", "fit": 1}, "method": "One abrupt interface between two stoichiometric slabs in vacuum, at 0 K, with the film strained to the substrate. Indices are on the axes of each space group's standard setting. Each crystal was relaxed beforehand in r²SCAN+rVV10 in VASP. The learned potential PET-MAD ranked its faces and endings, and with D3 chose the arrangement, and but for magnetic metals and some other magnets set the film's thinning and inner displacements and each slab's far face, which DFT holds as they are. r²SCAN+rVV10 in our DFT code (PAW, 480 eV, dipole correction) relaxed up to 6 Å on each side of the interface, and the same atoms of each slab alone, for up to three pairs of endings. The values are those of the pair with the highest work of separation less the cost of its two cuts, which is the potential's less what the bare slabs gain in DFT. Band edges are those of the unstrained bulk crystals in HSE06, plus any spin–orbit shift from r²SCAN in VASP, lined up by the atoms' potentials in each slab's middle, and followed to the interface along any field there.", "check_against_measurements": {"summary": "The barriers were compared with published measurements on 249 pairs, whatever face was measured and with a pair's two barriers related by its measured gap, and were 0.45 eV off for electrons and 0.53 for holes (root mean square), with the largest misses on wide gaps. Their differences between two substrates under one metal beat predicting none, though for electrons only narrowly without the gaps of over 5 eV, but those between two metals on one substrate didn't: they were 0.44 eV off against 0.38, though 70% of those measured at 0.2 eV or more had the right sign. The works were compared with those of 62 pairs, mostly from liquid drops on ceramics or glass and then raised by 28% (the median by which the solid metals' calculated surface energies exceed their liquids' measured surface tensions), and were 0.76 J/m² too high on average, most of all on nitrides, SiC and diamond, and their differences were worse than predicting none (1.04 against 0.54 J/m²). The dipole is unchecked. Where two metals' barriers were calculated to differ by 0.65 eV or more, the measured difference was typically a third of that, so a ranking of metals is the calculation's, and may not hold in real contacts. The 25 electron barriers that were calculated at 0.6 eV or less, with 1.5 eV or more for holes, were 0.5 eV too low on average. About a fifth of the library was added after this comparison: most of its magnets, ordered alloys and semimetals, every crystal of over 24 atoms, and those with Pr, Nd or a noble gas. Eleven electron barriers with those metals, seven of them Cr's, were then 0.77 eV off, or 0.43 without Cr on BN, which was 2.2 eV too low. Three more were stopped unfinished.", "properties": {"electron barrier": {"bar": "missed, with an error in a change of substrate of 0.63 eV, against a bar of 0.40 and 1.31 for predicting no change", "least_change_taken_as_resolved": "0.65 eV"}, "hole barrier": {"bar": "missed, with an error in a change of substrate of 0.80 eV, against a bar of 0.40 and 1.71 for predicting no change", "least_change_taken_as_resolved": "0.8 eV"}}, "failed": {"a barrier's change between two metals on one substrate": "an error of 0.44 eV, against a bar of 0.40 and 0.38 for predicting no change", "work of separation": "an error in a change of 1.04 J/m², against a bar of 0.45 and 0.54 for predicting no change"}}, "known_limit": "Against measurements of liquid metals on crystals with a gap, this method's works of separation did worse than predicting no change. They are those of ideal, clean faces, and can be many times the measured ones, above all on diamond, SiC and nitrides. Our DFT code often warns that a k-mesh, which is shifted off Γ, lacks the crystal's symmetry. For 107 bulk crystals with that warning, the HSE06 gaps were within 0.1 eV of VASP's. Its effect on the slabs is untested.", "warnings": ["Nothing tests how far the two crystals would react in time, or whether this interface could be grown. Other faces, endings or oxygen contents can give very different values."], "caution": "Some of these results are doubtful; see the notes after them.", "substrate": {"formula": "ZnTe", "space_group": "F-43m", "lattice_lengths_A": [6.085, 6.085, 6.085], "face": "(110)", "cells_in_the_ending": 1, "outer_planes_before_relaxing": "ZnTe, ZnTe at 2.2 Å", "on_the_relaxed_bare_face": "each element's outermost atom lies at a depth of 0.0 Å for Te and 0.7 Å for Zn", "hse06_gap_eV": 2.03, "r2scan_rvv10_gap_without_spin_orbit_coupling_eV": 1.83, "spin_orbit_coupling_included": true, "bare_ionisation_energy_eV": 5.37, "bare_electron_affinity_eV": 3.34}, "film": {"formula": "Tc", "space_group": "P6_3/mmc", "lattice_lengths_A": [2.733, 2.733, 4.377], "face": "(10-10)", "cells_in_the_ending": 1, "outer_planes_before_relaxing": "Tc, Tc at 0.8 Å, Tc at 2.4 Å", "note": "The lattice lengths are the unstrained crystal's, and the bare levels the strained film's.", "bare_work_function_eV": 4.57}, "fit": "7 cells of Tc(10-10) on 3 of ZnTe(110), with [0001] along [1-10], in 78.6 Å² and 124 atoms; the film is strained by −1.7% and −4.6% in the plane and +3.6% along its normal", "values": {"electron_barrier_eV": 0.87, "hole_barrier_eV": 1.16, "work_of_separation_J_per_m2": 1.83, "shortest_distance_across_A": 2.54, "interface_dipole_eV": 0.36}, "standard_errors": {}, "definitions": {"electron_barrier_eV": "The substrate's conduction edge less the Fermi level.", "hole_barrier_eV": "The Fermi level less the substrate's valence edge.", "work_of_separation_J_per_m2": "The energy to part the interface into two relaxed slabs, with the film still strained.", "shortest_distance_across_A": "The shortest distance between an atom of the substrate and one of the film.", "interface_dipole_eV": "How far joining raises the film's levels against the substrate's, from where a common vacuum level puts them."}, "search": ["the learned potential PET-MAD, with D3's dispersion, relaxed 32 placings, and has a work of separation of 1.96 J/m² for this one", "ZnTe ends, before relaxing and in one cell of its face, in ZnTe, ZnTe at 2.2 Å", "Tc ends, before relaxing and in one cell of its face, in Tc, Tc at 0.8 Å, Tc at 2.4 Å"], "other_endings": [], "bonding": "shortest distance across 2.54 Å (Tc–Zn, the film's atom first); contacts within 1.17 times their covalent radii and 0.7 Å of both atoms' shortest: Tc–Zn 17.8 per nm² at 2.54–3.12 Å, Tc–Te 14.0 per nm² at 2.69–3.28 Å", "structure": {"cell_A": [[4.303, 0.0, 0.0], [0.0, 18.256, 0.0], [0.0, 0.0, 43.2]], "symbols": "Zn Te Zn Te Zn Te Zn Te Zn Te Zn Te Zn Te Zn Te Zn Te Zn Te Zn Te Zn Te Zn Te Zn Te Zn Te Zn Te Zn Te Zn Te Zn Te Zn Te Zn Te Zn Te Zn Te Zn Te Zn Te Zn Te Zn Te Tc Tc Tc Tc Tc Tc Tc Tc Tc Tc Tc Tc Tc Tc Tc Tc Tc Tc Tc Tc Tc Tc Tc Tc Tc Tc Tc Tc Tc Tc Tc Tc Tc Tc Tc Tc Tc Tc Tc Tc Tc Tc Tc Tc Tc Tc Tc Tc Tc Tc Tc Tc Tc Tc Tc Tc Tc Tc Tc Tc Tc Tc Tc Tc Tc Tc Tc Tc Tc Tc", "substrate_atoms": 54, "positions_from_the_learned_potential_A": [[4.3, 17.79, 7.5], [2.15, 4.4, 6.77], [2.15, 3.06, 9.04], [4.3, 1.53, 9.14], [0.0, 6.07, 11.29], [2.15, 4.55, 11.24], [2.15, 3.04, 13.41], [0.0, 1.52, 13.41], [0.0, 0.0, 15.56], [2.15, 4.56, 15.56], [2.15, 3.04, 17.71], [0.0, 1.52, 17.71], [0.07, 18.25, 19.83], [2.17, 4.57, 19.86], [2.19, 3.01, 21.95], [0.03, 1.49, 22.02], [1.16, 1.23, 24.43], [1.44, 4.51, 24.14], [4.3, 5.62, 7.5], [2.15, 10.49, 6.77], [2.15, 9.14, 9.04], [4.3, 7.61, 9.14], [0.0, 12.16, 11.29], [2.15, 10.63, 11.24], [2.15, 9.13, 13.41], [0.0, 7.61, 13.41], [0.0, 6.09, 15.56], [2.15, 10.65, 15.56], [2.15, 9.13, 17.71], [0.0, 7.61, 17.71], [0.02, 6.07, 19.82], [2.14, 10.68, 19.85], [1.99, 9.08, 21.89], [4.15, 7.56, 21.99], [1.08, 7.3, 24.35], [1.41, 10.47, 24.15], [4.3, 11.7, 7.5], [2.15, 16.57, 6.77], [2.15, 15.23, 9.04], [4.3, 13.7, 9.14], [0.0, 18.25, 11.29], [2.15, 16.72, 11.24], [2.15, 15.21, 13.41], [0.0, 13.69, 13.41], [0.0, 12.17, 15.56], [2.15, 16.73, 15.56], [2.15, 15.21, 17.71], [0.0, 13.69, 17.71], [4.3, 12.18, 19.84], [2.21, 16.76, 19.86], [2.04, 15.2, 21.93], [4.21, 13.68, 22.02], [1.05, 13.24, 24.39], [1.31, 16.55, 24.2], [1.21, 7.38, 36.43], [3.36, 6.09, 35.65], [1.22, 6.08, 34.11], [3.36, 4.78, 33.23], [1.22, 7.39, 31.64], [3.36, 6.09, 30.77], [1.2, 6.08, 29.19], [3.36, 4.78, 28.27], [1.17, 7.38, 26.86], [3.28, 6.1, 25.85], [1.21, 9.99, 36.43], [3.36, 8.7, 35.65], [1.22, 8.69, 34.11], [3.36, 7.39, 33.23], [1.22, 10.0, 31.64], [3.36, 8.7, 30.76], [1.2, 8.69, 29.18], [3.34, 7.38, 28.31], [1.21, 9.97, 26.82], [3.32, 8.64, 25.88], [1.21, 12.6, 36.43], [3.36, 11.3, 35.65], [1.22, 11.3, 34.11], [3.36, 9.99, 33.23], [1.22, 12.61, 31.64], [3.37, 11.31, 30.77], [1.22, 11.28, 29.2], [3.37, 9.99, 28.25], [1.24, 12.58, 26.86], [3.42, 11.31, 25.8], [1.21, 15.21, 36.43], [3.36, 13.91, 35.65], [1.22, 13.91, 34.11], [3.36, 12.6, 33.23], [1.22, 15.22, 31.64], [3.37, 13.92, 30.76], [1.22, 13.9, 29.14], [3.38, 12.58, 28.31], [1.23, 15.18, 26.72], [3.33, 13.87, 26.01], [1.21, 17.82, 36.43], [3.36, 16.52, 35.65], [1.22, 16.52, 34.11], [3.36, 15.21, 33.23], [1.22, 17.83, 31.64], [3.37, 16.53, 30.76], [1.22, 16.5, 29.16], [3.38, 15.21, 28.27], [1.23, 17.83, 26.79], [3.41, 16.51, 25.89], [1.21, 2.17, 36.43], [3.36, 0.87, 35.65], [1.22, 0.87, 34.11], [3.36, 17.82, 33.23], [1.22, 2.18, 31.64], [3.37, 0.88, 30.77], [1.22, 0.86, 29.15], [3.38, 17.8, 28.29], [1.23, 2.18, 26.85], [3.34, 0.9, 26.04], [1.21, 4.78, 36.43], [3.36, 3.48, 35.65], [1.22, 3.48, 34.11], [3.36, 2.17, 33.23], [1.22, 4.79, 31.64], [3.37, 3.49, 30.78], [1.21, 3.48, 29.2], [3.37, 2.19, 28.32], [1.19, 4.77, 26.84], [3.41, 3.45, 25.8]], "relaxed_positions_A": [[4.3, 17.79, 7.5], [2.15, 4.4, 6.77], [2.15, 3.06, 9.04], [4.3, 1.53, 9.14], [0.0, 6.07, 11.29], [2.15, 4.55, 11.24], [2.15, 3.04, 13.41], [0.0, 1.52, 13.41], [0.0, 0.0, 15.56], [2.15, 4.56, 15.56], [2.15, 3.04, 17.71], [0.0, 1.52, 17.71], [0.07, 18.26, 19.89], [2.2, 4.57, 19.83], [2.19, 3.02, 21.94], [0.04, 1.51, 22.06], [1.06, 1.2, 24.53], [1.84, 4.61, 24.1], [4.3, 5.62, 7.5], [2.15, 10.49, 6.77], [2.15, 9.14, 9.04], [4.3, 7.61, 9.14], [0.0, 12.16, 11.29], [2.15, 10.63, 11.24], [2.15, 9.13, 13.41], [0.0, 7.61, 13.41], [0.0, 6.09, 15.56], [2.15, 10.65, 15.56], [2.15, 9.13, 17.71], [0.0, 7.61, 17.71], [0.06, 6.05, 19.83], [2.16, 10.69, 19.84], [2.11, 9.04, 21.86], [4.27, 7.55, 21.98], [0.91, 7.29, 24.47], [1.62, 10.38, 24.17], [4.3, 11.7, 7.5], [2.15, 16.57, 6.77], [2.15, 15.23, 9.04], [4.3, 13.7, 9.14], [0.0, 18.25, 11.29], [2.15, 16.72, 11.24], [2.15, 15.21, 13.41], [0.0, 13.69, 13.41], [0.0, 12.17, 15.56], [2.15, 16.73, 15.56], [2.15, 15.21, 17.71], [0.0, 13.69, 17.71], [4.32, 12.19, 19.88], [2.21, 16.74, 19.89], [2.03, 15.17, 21.99], [4.2, 13.64, 22.09], [1.04, 13.2, 24.51], [1.31, 16.57, 24.26], [1.12, 7.35, 36.52], [3.27, 6.06, 35.74], [1.12, 6.05, 34.2], [3.27, 4.75, 33.32], [1.12, 7.36, 31.73], [3.27, 6.05, 30.88], [1.1, 6.05, 29.31], [3.26, 4.76, 28.32], [1.08, 7.36, 27.0], [3.2, 6.1, 26.04], [1.12, 9.96, 36.52], [3.27, 8.66, 35.74], [1.12, 8.66, 34.2], [3.27, 7.36, 33.32], [1.12, 9.97, 31.73], [3.27, 8.67, 30.88], [1.11, 8.69, 29.32], [3.24, 7.37, 28.49], [1.08, 9.96, 26.89], [3.18, 8.65, 26.04], [1.12, 12.57, 36.52], [3.27, 11.27, 35.74], [1.12, 11.27, 34.2], [3.27, 9.96, 33.32], [1.12, 12.58, 31.73], [3.27, 11.27, 30.87], [1.11, 11.25, 29.33], [3.27, 9.98, 28.34], [1.15, 12.58, 27.01], [3.36, 11.31, 26.0], [1.12, 15.18, 36.52], [3.27, 13.88, 35.74], [1.12, 13.88, 34.2], [3.27, 12.57, 33.32], [1.12, 15.19, 31.73], [3.29, 13.88, 30.88], [1.15, 13.89, 29.31], [3.29, 12.59, 28.48], [1.15, 15.18, 26.86], [3.25, 13.85, 26.13], [1.12, 17.79, 36.52], [3.27, 16.49, 35.74], [1.12, 16.49, 34.2], [3.27, 15.18, 33.32], [1.12, 17.8, 31.73], [3.28, 16.49, 30.86], [1.12, 16.48, 29.31], [3.29, 15.2, 28.38], [1.14, 17.8, 26.94], [3.36, 16.49, 26.02], [1.12, 2.14, 36.52], [3.27, 0.84, 35.74], [1.12, 0.84, 34.2], [3.27, 17.79, 33.32], [1.12, 2.15, 31.73], [3.28, 0.84, 30.88], [1.13, 0.84, 29.32], [3.29, 17.78, 28.42], [1.12, 2.15, 26.98], [3.24, 0.86, 26.15], [1.12, 4.75, 36.52], [3.27, 3.45, 35.74], [1.12, 3.45, 34.2], [3.27, 2.14, 33.32], [1.12, 4.76, 31.73], [3.27, 3.46, 30.87], [1.1, 3.48, 29.32], [3.28, 2.14, 28.48], [1.06, 4.74, 26.86], [3.3, 3.42, 26.02]], "largest_force_eV_per_A": 0.069}, "notes_on_the_results": {"warnings": ["The joined cell has rearranged, moving an atom of Zn in ZnTe by 1.6 Å, and another search could end elsewhere."]}, "run_times": ["structure search with the learned potential PET-MAD and D3 (124 atoms): 163 s on 16 vCPUs (Intel Xeon).", "r²SCAN+rVV10 potentials and edges of a bulk crystal in our DFT code (2 atoms): 4 s on 16 vCPUs (AMD EPYC).", "HSE06 band edges of a bulk crystal in our DFT code (2 atoms): 26 s on 16 vCPUs (Intel Xeon).", "r²SCAN+rVV10 relaxation of a slab in our DFT code, 3 runs (54 to 124 atoms): 40 to 1,178 s each on 16 vCPUs (AMD EPYC, Intel Xeon).", "r²SCAN+rVV10 single point of a slab in our DFT code, 3 runs (54 to 124 atoms): 95 to 422 s each on 16 vCPUs (AMD EPYC, Intel Xeon)."]}